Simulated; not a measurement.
{"formula": "NH4At2", "space_group": "P4_2/nmc", "property": "magnetic ground state among collinear orders", "method": {"name": "r²SCAN+rVV10", "program": "dft", "known_error": "On metals with no moment on V to Ni or in an f shell in our tests, it told rightly whether a magnet has a net moment or is an antiferromagnet in 4 of 7, gave moments to 7 of 18 that have no magnetic order, and made weak magnets' moments several times too large."}, "notes": ["The moments are spins alone, and a site's is that within a sphere whose radius is about 0.4 of its atom's shortest bond.", "The polarisation is averaged over about 0.1 eV.", "The values leave out spin–orbit coupling.", "Nearly all the compounds of At from which the hull is built are copies of like elements' compounds, so a missing competing phase is likelier than usual.", "Spin–orbit coupling, left out unless a result names it, is strong in At. In our r²SCAN tests it raised four astatides' formation energies by 0.2 eV per At atom, lowered KAtF₄'s by as much, and narrowed the astatides' gaps by up to 0.9 eV.", "This is the lowest state found from two collinear starts.", "Without a U, r²SCAN+rVV10 can turn an insulating salt or complex with moments into a metal."], "caution": "Some of these results are doubtful; see the notes after them.", "structure": {"origin_choice": 2, "cell": {"a": 6.674, "c": 6.774}, "sites": [["N", "2a", 0.75, 0.25, 0.75], ["H", "8g", 0.25, 0.6235, 0.1629], ["At", "4d", 0.25, 0.25, 0.0002]], "relaxed_in": "r²SCAN+rVV10", "starting_structure": "a guess, made by putting other elements into another crystal's structure, with its cell estimated from like compounds, by learned potentials and a fit to DFT's volumes"}, "values": {"magnetic_order": "ferromagnetic", "kind_of_order_is_decided_in_this_method": false, "net_moment_μB_per_formula_unit": 0.21, "magnetisation_T": 0.016, "site_moments_μB": {"At": 0.06}, "spin_polarisation_at_fermi_level_percent": 2}, "ground_state": {"method": "r²SCAN+rVV10", "program": "dft", "energy_above_hull_meV_per_atom": 29}, "notes_on_the_results": {"notes": ["The magnetic order is undecided, since no order with opposed spins was tried. The values are for parallel spins. DFT often gives a metal weak moments that the real one lacks, so this one's may not be real."]}}